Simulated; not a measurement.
{"series": "Pairs of a vacancy of C with a defect on a site of Si in 4H-SiC, at the charge 0", "what_changes": "the partner", "about": "These values are gathered from the members' own records, and the series may have further members that aren't given here. A pair of members is compared in the methods that have both. The methods disagree on it if two put it in opposite orders, each by more than any stated margin, and it's otherwise too close to tell if one is within that margin. Signs are counted likewise. A percentage is null where the mean size is within the margin. Agreement between methods doesn't show that they're right.", "quantities": [{"quantity": "the relaxation volume, in Å³", "methods_and_checks": ["Plane-wave PAW DFT, from supercells' stresses, with each method on its own lattice. Against measurements, and as a share of their mean size, HSE06 missed the volumes of 12 dopants in Si, Ge, GaAs and diamond by 20% on average, the pressure shifts of 16 levels in Si, Ge, GaAs and InP by 19%, and the traceless dipoles of 6 defects in Si and diamond by 26%, with every clear sign right. Most of those levels' shifts are largely the band's own. No other host was checked, and so no oxide or nitride."], "members": [{"member": "Al on a site of Si", "HSE06": 1.4, "DD-r²SCAN": 1.6, "r²SCAN": 1.6}, {"member": "As on a site of Si", "HSE06": 1.1, "DD-r²SCAN": 1.4, "r²SCAN": 1.6}, {"member": "B on a site of Si", "HSE06": -6.6, "DD-r²SCAN": -6.3, "r²SCAN": -6.3}, {"member": "Ga on a site of Si", "HSE06": 1.9, "DD-r²SCAN": 2.0, "r²SCAN": 2.0}, {"member": "Ge on a site of Si", "HSE06": 0.4, "DD-r²SCAN": 0.6, "r²SCAN": 0.8}, {"member": "Mg on a site of Si", "HSE06": 4.2, "DD-r²SCAN": 4.3, "r²SCAN": 4.4}, {"member": "P on a site of Si", "HSE06": -2.4, "DD-r²SCAN": -2.0, "r²SCAN": -2.0}, {"member": "Sc on a site of Si", "HSE06": 4.8, "DD-r²SCAN": 5.0, "r²SCAN": 5.0}, {"member": "Ti on a site of Si", "HSE06": 0.3, "DD-r²SCAN": 0.6, "r²SCAN": 0.6}, {"member": "a vacancy of Si", "HSE06": -1.4, "DD-r²SCAN": -1.2, "r²SCAN": -1.0}, {"member": "vanadium on a site of Si", "HSE06": -0.8, "DD-r²SCAN": -0.5, "r²SCAN": -1.0, "HSEsol": -1.4}], "agreement": {"margin": 0.7, "all methods": {"on_each_member's_sign": {"agree": 8, "disagree": 0, "too_close_to_tell": 3}, "on_each_pair's_order": {"agree": 48, "disagree": 0, "too_close_to_tell": 7}}, "DD-r²SCAN against HSE06": {"on_each_member's_sign": {"agree": 8, "disagree": 0, "too_close_to_tell": 3}, "on_each_pair's_order": {"agree": 48, "disagree": 0, "too_close_to_tell": 7}, "mean_difference": 0.236, "mean_absolute_difference_as_percent_of_the_mean_size": 10.3, "mean_absolute_difference_in_changes_between_members_as_percent_of_their_mean_size": 2.9}, "r²SCAN against HSE06": {"on_each_member's_sign": {"agree": 9, "disagree": 0, "too_close_to_tell": 2}, "on_each_pair's_order": {"agree": 48, "disagree": 0, "too_close_to_tell": 7}, "mean_difference": 0.255, "mean_absolute_difference_as_percent_of_the_mean_size": 12.6, "mean_absolute_difference_in_changes_between_members_as_percent_of_their_mean_size": 5.9}}}]}